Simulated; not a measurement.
{"film": "amorphous In–Ga–Zn oxide (In:Ga:Zn = 1:1:2)", "defect": "one H in an oxygen vacancy", "series": "Single H atoms in oxygen vacancies in amorphous In–Ga–Zn oxide (In:Ga:Zn = 1:1:2), from site to site", "method": "Plane-wave PAW DFT in our DFT code, at the one k-point (¼, ¼, ¼) and at the film's own fixed lattice. r²SCAN found the structures, with the middle of a smooth cutoff at 330 eV in the searches and then at 540 eV. HSE06, DD-PBE0 and HISS are single points at those structures, at 510 eV. DD-PBE0 has 1/ε∞ = 0.28 of exact exchange, by the film's calculated ε∞, and HISS is a double range-separated hybrid. An even number of electrons was relaxed without spin, and then tested for a lower magnetic state in r²SCAN, but in the hybrids only at saddles with a narrow gap. \"HSE06, relaxed\" is no single point, but has each structure converged again in HSE06. At each charge DFT relaxed starting structures about the site, and for a full shell that stayed there a learned potential proposed more. The lowest form at the site was taken, which needn't be the lowest in the cell. Where hops were searched, it then settled, step by step, into any lower minimum that it reaches with its electrons kept, either over less than 0.2 eV or, if that minimum is no hop away, by a way no higher than its lowest hop. Values are for the settled form unless they say otherwise. Only forms with the H on metal were searched, and a hydroxyl beside trapped electrons may lie lower. Further electrons count as the defect's if a metal within 4.2 Å of the H has a good share of them, so their trap may be a new bond beside it. Some starts at −1 moved metals or an O by 1 to 3 Å to make room for one, and how fast such a form arises is unknown. The learned potential followed up only the first round of those starts, and only where that gave a new or lower form. A hop moves an O or H by over 1.5 Å to another site, or changes what an H is bonded to. It keeps any trapped electrons at every minimum and saddle on its way, and in r²SCAN has a barrier back of at least 0.15 eV. Its barrier is r²SCAN's highest saddle over the start, with no zero-point energy or correction for images. Where it has several, those within 0.1 eV of that one were tested too, and some lower ones, as where its prefactor is large. Its rate adds the waiting time over any of them that lengthens the wait by a quarter or more in some method. An untested one may still be the slowest. A rate is along that one way, and counts no time in any minimum but the start. A hop's end may fall further. A single hop may be undone, so these aren't the activation energies of diffusion. Climbing-image nudged elastic bands (NEBs) ran towards the likeliest neighbouring minima. A saddle was sought at each hump, and any that converged was relaxed down both sides, until saddles, or NEBs with no hump, joined the two ends, or a few rounds had run. The lowest hops found are given, with each sort of end in turn. Rates are from harmonic transition-state theory with quantum modes and no thermal expansion, times Skodje and Truhlar's tunnelling factor for a parabolic barrier. A prefactor is one saddle's rate divided by exp(−barrier/kT), so it includes the zero-point energy, which the barrier leaves out. Every method's rate has r²SCAN's prefactor, in which any other mode within 15 cm⁻¹ of zero counts as 15. The modes are the whole cell's, at the lower cutoff. Structures and charges are r²SCAN's. In, Ga and Zn count as bonded to O within 2.65, 2.35 and 2.5 Å, and to H within 2.45, 2.2 and 2.25. A bond to O is broken or made if it passes that by 0.15 Å on both sides. Coordinates are in Å from the O, the vacant site, the H or the middle of two H.", "film's_making": "The film is modelled by 8 cubic, periodic and stoichiometric cells of 162 atoms, with no surface and no hydrogen of their own. A learned potential cooled each from a melt, at 30 K/ps from 1,900 to 700 K, at no pressure. Most compositions were cooled more slowly, but those like this one then tend to crystallise. r²SCAN relaxed the cells to zero pressure, though a cube keeps a shear stress of about 1 GPa, and aged them: it put a vacancy (neutral, and +2) or a proton at each O, or a hydride beside each metal atom, relaxed, undid that and relaxed again, and kept any form that was over 0.04 eV lower with no O–O or metal–metal bond. A wider search can still find lower ones. A sputtered or ALD film isn't made so, and its structure may differ.", "known_errors": "At 34 sites r²SCAN's search was repeated with twice the effort and another seed. Of their 50 lowest barriers, 37 stayed within 0.05 eV. The rest moved by a median of 24%, and three several-fold, mostly as the defect began in another form. At the full cutoff and with opposite finite differences, 12 hops' r²SCAN prefactors moved by 0.08 of a decade (root mean square; 20%), but the harmonic approximation itself wasn't tested. Converged again in cells eight times as large, in r²SCAN at the lower cutoff, 61 barriers moved by 0.10 eV (root mean square; 12% of their mean), and most where the defect rearranges the film widely. Nine more had saddles whose filled level lay over r²SCAN's conduction edge or within 0.3 eV of it, and at least four of those ionised. Even with their electrons kept at the defect, the nine fell by 25% on average (17% in HSE06 at those structures), and two by over 75%. At the same structures, 31 r²SCAN barriers differed in VASP by 0.05 eV (root mean square; 6%). Against the RPA at the same structures, 36 barriers of defects with H were on average 12% lower in r²SCAN, and 7 to 8% in HSE06 and DD-PBE0, while HISS's scattered by 12%. For 24 of bare vacancies, the root mean square difference was 5% in HSE06 and DD-PBE0, 10% in r²SCAN and 14% in HISS.", "lab_check": "We found no measured barrier or rate that is known to be this defect's, so these values are unchecked. Models of films' anneals and transistors' drift that were built on like calculations have missed their tests against measurements.", "cell": {"atoms": "In18 Ga18 Zn36 O90", "side_Å": 12.83, "film's_density_g/cm³": 5.67}, "site": "cell 5, site 81 (InGaZn2), an O that was chosen at random, apart from its cell's others", "charges": [{"charge": "+1", "start": {"vacant_O_site_in_the_perfect_film": {"its_metals_(and_how_many_O_each_has)": "Zn at 1.94 Å (4 O), Zn at 2.00 Å (4 O), In at 2.12 Å (5 O), Ga at 2.14 Å (5 O)", "Bader_charge_e": -1.28, "electron's_potential_energy_over_the_mean_at_O_eV": -0.39}, "hydrogen_is": "H on metal", "hydrogen": [{"nearest_O_Å": 2.735, "its_metals": "Zn at 1.68 Å (3 O), Zn at 1.77 Å (3 O), In at 2.25 Å (4 O)", "Bader_charge_e": -0.45}]}, "search": "36 relaxations at neighbouring places, 25 NEBs and 34 saddles", "hops": [{"hop": "from H on metal to a hydroxyl", "saddles_on_the_way": 2, "H_moves_Å": [3.47], "film's_change": {"furthest_move": "In by 0.36 Å"}, "saddle": {"its_unstable_mode_moves_most": "H", "hydrogen": [{"nearest_O_Å": 1.492, "its_metals": "Zn at 1.66 Å (3 O), Zn at 1.78 Å (3 O)", "Bader_charge_e": -0.03}], "atoms_within_3.5_Å_of_the_moving_H_xyz": "H 0.00 0.00 0.00; O -1.21 0.87 0.03; Zn 0.42 1.01 -1.25; Zn 1.19 -1.20 -0.57; O 0.94 -2.18 1.21; O -0.21 -2.39 -1.37; In -1.04 1.98 1.84; O 0.85 2.59 1.06; Zn -1.26 -1.14 -2.41; Zn 0.88 -0.98 2.70; O -0.36 0.51 -3.05; Zn -0.85 -2.99 0.32; O -0.48 0.44 3.10; Zn -2.89 1.17 -0.92; Ga 2.42 1.73 1.49", "imaginary_wavenumber_cm⁻¹": 1104}, "end": {"hydrogen_is": "a hydroxyl", "hydrogen": [{"nearest_O_Å": 0.966, "next_O_Å": 2.91, "between_those_O_Å": 3.44, "nearest_O's_metals": "Zn at 2.06 Å (4 O), Zn at 2.14 Å (4 O), In at 2.35 Å (5 O)", "Bader_charge_e": 0.56}], "trapped_electrons": {"of_the_highest_filled_level": "Zn with 3 O has 14% (and gains 0.45 e), In with 4 O has 12% (and gains 0.44 e), Zn with 4 O has 11% (and gains 0.26 e)", "closest_of_those_metals": "Zn–Zn at 2.50 Å, against 2.83 in the perfect film"}}, "end_over_the_start_eV": {"r²SCAN": -0.76, "HSE06": -0.8, "DD-PBE0": -0.77, "HISS": -0.63, "HSE06, relaxed": -0.8}, "barrier_eV": {"r²SCAN": 1.25, "HSE06": 1.37, "DD-PBE0": 1.42, "HISS": 1.63, "HSE06, relaxed": 1.37}, "barrier's_range_across_methods": {"eV": 0.39, "percent_of_their_mean": 28}, "zero-point_change_eV": -0.07, "rates": {"100 °C": {"prefactor_THz": 66.0, "log10_of_the_rate_per_second": {"r²SCAN": -3.0, "HSE06": -4.7, "DD-PBE0": -5.4, "HISS": -8.3, "HSE06, relaxed": -4.6}, "range_in_decades": 5.2, "H's_rate_over_D's": 2.5}, "250 °C": {"prefactor_THz": 30.0, "log10_of_the_rate_per_second": {"r²SCAN": 1.5, "HSE06": 0.3, "DD-PBE0": -0.2, "HISS": -2.3, "HSE06, relaxed": 0.3}, "range_in_decades": 3.7, "H's_rate_over_D's": 1.8}, "400 °C": {"prefactor_THz": 22.0, "log10_of_the_rate_per_second": {"r²SCAN": 4.0, "HSE06": 3.1, "DD-PBE0": 2.7, "HISS": 1.1, "HSE06, relaxed": 3.1}, "range_in_decades": 2.9, "H's_rate_over_D's": 1.6}}}, {"hop": "from H on metal to a hydroxyl", "saddles_on_the_way": 1, "H_moves_Å": [2.73], "film's_change": {"furthest_move": "Zn by 0.53 Å", "move_over_0.5_Å": "1 Zn", "bonds_broken": "1 Zn–O"}, "saddle": {"its_unstable_mode_moves_most": "H", "hydrogen": [{"nearest_O_Å": 1.573, "its_metals": "Zn at 1.71 Å (3 O), Zn at 1.83 Å (3 O)", "Bader_charge_e": -0.05}], "atoms_within_3.5_Å_of_the_moving_H_xyz": "H 0.00 0.00 0.00; O -1.10 0.34 -1.07; Zn -0.42 0.98 1.34; Zn 0.47 -1.39 1.09; Zn -2.17 -1.19 -0.45; O 0.10 2.61 0.06; O -1.14 -2.43 0.58; O 2.24 0.96 -1.34; O 1.74 -2.47 0.09; O -2.13 0.74 2.11; In 2.97 0.73 0.55; Zn -1.04 -0.58 -2.89; Ga 1.30 2.53 -1.36; In -1.69 2.40 -1.24; Zn 1.60 -2.37 -1.87", "imaginary_wavenumber_cm⁻¹": 1103}, "end": {"hydrogen_is": "a hydroxyl", "hydrogen": [{"nearest_O_Å": 0.972, "next_O_Å": 2.29, "between_those_O_Å": 3.23, "nearest_O's_metals": "Zn at 2.02 Å (4 O), Zn at 2.16 Å (4 O), In at 2.23 Å (6 O)", "Bader_charge_e": 0.58}], "trapped_electrons": {"of_the_highest_filled_level": "Zn with 3 O has 13% (and gains 0.45 e), Zn with 3 O has 11% (and gains 0.34 e), In with 4 O has 11% (and gains 0.41 e)", "closest_of_those_metals": "Zn–Zn at 2.52 Å, against 2.83 in the perfect film"}}, "end_over_the_start_eV": {"r²SCAN": -0.48, "HSE06": -0.5, "DD-PBE0": -0.48, "HISS": -0.36, "HSE06, relaxed": -0.5}, "barrier_eV": {"r²SCAN": 1.26, "HSE06": 1.39, "DD-PBE0": 1.44, "HISS": 1.62, "HSE06, relaxed": 1.38}, "barrier's_range_across_methods": {"eV": 0.36, "percent_of_their_mean": 26}, "zero-point_change_eV": -0.06, "rates": {"100 °C": {"prefactor_THz": 66.0, "log10_of_the_rate_per_second": {"r²SCAN": -3.2, "HSE06": -5.0, "DD-PBE0": -5.7, "HISS": -8.1, "HSE06, relaxed": -4.8}, "range_in_decades": 4.9, "H's_rate_over_D's": 2.6}, "250 °C": {"prefactor_THz": 32.0, "log10_of_the_rate_per_second": {"r²SCAN": 1.4, "HSE06": 0.1, "DD-PBE0": -0.4, "HISS": -2.1, "HSE06, relaxed": 0.2}, "range_in_decades": 3.5, "H's_rate_over_D's": 1.9}, "400 °C": {"prefactor_THz": 24.0, "log10_of_the_rate_per_second": {"r²SCAN": 4.0, "HSE06": 3.0, "DD-PBE0": 2.6, "HISS": 1.2, "HSE06, relaxed": 3.0}, "range_in_decades": 2.7, "H's_rate_over_D's": 1.6}}}, {"hop": "H moves among the metals", "saddles_on_the_way": 2, "H_moves_Å": [4.56], "film's_change": {"furthest_move": "O by 1.02 Å", "move_over_0.5_Å": "2 O", "bonds_broken": "1 In–O and 2 Zn–O", "bonds_made": "1 In–O and 3 Zn–O"}, "saddle": {"its_unstable_mode_moves_most": "H", "hydrogen": [{"nearest_O_Å": 2.21, "its_metals": "Zn at 1.60 Å (3 O), Zn at 1.90 Å (4 O)", "Bader_charge_e": -0.43}], "atoms_within_3.5_Å_of_the_moving_H_xyz": "H 0.00 0.00 0.00; Zn -1.49 -0.40 0.41; Zn 1.87 -0.31 -0.18; O 1.54 1.57 0.23; O -1.45 -1.59 -1.24; O 1.47 -1.69 -1.46; Ga 0.45 2.63 -0.79; O -1.69 -0.78 2.32; Ga 0.01 -2.77 -1.16; O -2.80 1.08 0.81; Zn -0.96 -0.88 -2.96; O 2.66 -1.15 1.45; In 1.00 2.23 2.20", "imaginary_wavenumber_cm⁻¹": 278}, "end": {"hydrogen_is": "H on metal", "hydrogen": [{"nearest_O_Å": 2.382, "its_metals": "Ga at 1.76 Å (4 O), Zn at 1.90 Å (4 O)", "Bader_charge_e": -0.49}]}, "end_over_the_start_eV": {"r²SCAN": 1.97, "HSE06": 2.03, "DD-PBE0": 2.06, "HISS": 2.25, "HSE06, relaxed": 2.03}, "barrier_eV": {"r²SCAN": 2.79, "HSE06": 2.92, "DD-PBE0": 2.95, "HISS": 3.14, "HSE06, relaxed": 2.91}, "barrier's_range_across_methods": {"eV": 0.35, "percent_of_their_mean": 12}, "zero-point_change_eV": -0.05, "rates": {"100 °C": {"prefactor_THz": 96.0, "log10_of_the_rate_per_second": {"r²SCAN": -23.7, "HSE06": -25.4, "DD-PBE0": -25.9, "HISS": -28.4, "HSE06, relaxed": -25.4}, "range_in_decades": 4.7, "H's_rate_over_D's": 1.3}, "250 °C": {"prefactor_THz": 87.0, "log10_of_the_rate_per_second": {"r²SCAN": -12.9, "HSE06": -14.2, "DD-PBE0": -14.5, "HISS": -16.3, "HSE06, relaxed": -14.1}, "range_in_decades": 3.4, "H's_rate_over_D's": 1.3}, "400 °C": {"prefactor_THz": 85.0, "log10_of_the_rate_per_second": {"r²SCAN": -7.0, "HSE06": -7.9, "DD-PBE0": -8.2, "HISS": -9.6, "HSE06, relaxed": -7.9}, "range_in_decades": 2.6, "H's_rate_over_D's": 1.3}}}]}], "note_on_the_runs": "A run of rough relaxations has up to four, with the time of all and the steps of the longest.", "run_times": ["rough r²SCAN relaxations of a search, in our DFT code, 9 runs (162 atoms): 289 to 484 s each on 8 vCPUs (AMD EPYC).", "rough r²SCAN bands, with their saddles and descents, in our DFT code, 25 runs (162 atoms): 238 to 1,861 s each on 8 vCPUs (AMD EPYC).", "r²SCAN saddle search and single point, in our DFT code, 3 runs (162 atoms): 298 to 383 s each on 8 vCPUs (AMD EPYC).", "single points in HSE06, DD-PBE0, HISS, with the search for lower states, in our DFT code, 6 runs (162 atoms): 37 to 58 s each on one H200.", "HSE06 saddle search and single point, in our DFT code, 3 runs (162 atoms): 27 to 42 s each on one H200.", "r²SCAN relaxation and single point, in our DFT code, 3 runs (162 atoms): 217 to 303 s each on 8 vCPUs (AMD EPYC).", "HSE06 relaxation and single point, in our DFT code, 3 runs (162 atoms): 21 to 24 s each on one H200.", "the whole cell's rough r²SCAN force constants, by finite differences, in our DFT code, 4 runs (162 atoms): 169 to 214 s each on one H200."]}